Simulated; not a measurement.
{"material": "amorphous Si₅₇Al₃₃Y₁₀ oxide", "family": "silicate, aluminate and oxynitride glasses", "design": {"Al": 33, "Mg": 0, "Sr": 0, "La": 0, "Y": 10, "Sc": 0, "Ta": 0, "Ti": 0, "nitrogen": 0}, "nominal_atomic_percent": {"Si": 20.47, "Al": 11.85, "Y": 3.59, "O": 64.09}, "method": "One small cell of this glass, which a learned potential quenched from the melt. r²SCAN in the DFT code relaxed the atoms without spin, in a cell whose volume the potential had set, and HSE06 was run on the result. A gap lies between a cell's highest filled and lowest empty levels at Γ, so tail and defect states count. The formation energy is from the elements' crystals and O₂ and N₂ molecules, with no correction. The quench is many orders of magnitude faster than any real melt's, and the glass has no hydrogen or pores, so a deposited film may be denser or lighter. This composition may crystallise or unmix when it is really melted.", "check_against_measurements": "None of these values has been checked against measurements.", "atoms_in_the_cell": {"Al": 9, "O": 50, "Si": 16, "Y": 3}, "shows_crystalline_order": false, "formation_energy_ev_per_atom": -3.058, "r2scan_gap_ev": 4.654, "hse06_gap_ev": 5.753, "relaxation": {"converged": true, "steps": 10, "energy_change_ev": -0.147, "largest_force_left_ev_per_angstrom": 0.044}, "structure_from_the_learned_potential": {"cubic_cell_side_angstrom": 10.292, "positions_angstrom": {"Al": [[2.298, 2.218, 0.526], [6.819, 5.641, 3.517], [3.602, 8.977, 6.848], [8.706, 1.03, 4.994], [7.522, 3.11, 1.761], [6.481, 9.554, 7.555], [4.317, 1.625, 7.131], [8.404, 5.382, 0.65], [9.878, 6.368, 7.981]], "O": [[0.85, 8.273, 5.596], [6.521, 8.544, 8.943], [6.468, 4.711, 4.949], [4.359, 2.47, 8.648], [0.009, 1.347, 4.175], [2.774, 1.815, 6.231], [2.025, 5.818, 5.769], [3.809, 3.358, 3.356], [9.481, 0.19, 9.192], [4.922, 4.804, 10.001], [5.852, 8.875, 1.108], [9.396, 7.924, 8.454], [7.114, 3.979, 7.486], [1.822, 1.08, 9.616], [9.593, 0.736, 6.573], [3.28, 9.351, 5.129], [9.157, 2.632, 8.402], [2.073, 5.535, 2.294], [9.805, 6.029, 6.322], [1.376, 6.203, 8.358], [4.357, 0.867, 3.559], [8.869, 2.16, 2.187], [3.464, 4.744, 7.688], [0.167, 6.43, 3.804], [6.859, 6.536, 0.37], [6.87, 8.525, 6.247], [7.653, 3.737, 0.019], [3.54, 8.917, 2.444], [7.305, 0.771, 7.828], [7.845, 4.802, 2.28], [3.49, 9.324, 10.067], [8.049, 9.866, 4.354], [6.084, 2.444, 2.296], [8.53, 8.582, 0.491], [7.771, 2.431, 5.352], [10.097, 5.634, 1.212], [4.821, 10.2, 7.259], [0.253, 3.876, 3.399], [3.663, 7.321, 7.31], [5.217, 2.778, 6.1], [7.471, 7.193, 3.936], [8.939, 5.276, 9.038], [4.112, 7.026, 0.593], [0.964, 8.798, 10.067], [2.196, 9.603, 7.752], [5.599, 8.881, 4.023], [2.492, 3.882, 10.007], [3.851, 1.862, 1.148], [5.417, 5.673, 2.404], [1.176, 2.065, 1.808]], "Si": [[0.544, 5.326, 2.71], [6.708, 3.473, 5.934], [0.557, 6.736, 5.334], [8.145, 3.838, 8.716], [4.532, 2.172, 2.554], [9.657, 8.956, 9.627], [2.628, 6.113, 7.284], [6.979, 8.236, 0.118], [2.107, 9.844, 9.375], [8.862, 1.079, 7.995], [7.082, 8.586, 4.65], [4.242, 8.647, 1.014], [3.877, 3.906, 9.099], [0.019, 2.335, 2.844], [5.32, 5.894, 0.85], [4.209, 9.592, 3.8]], "Y": [[3.267, 3.697, 5.266], [1.278, 0.124, 5.719], [1.949, 6.03, 0.293]]}}, "structure_relaxed_by_dft": {"cubic_cell_side_angstrom": 10.292, "positions_angstrom": {"Al": [[2.284, 2.198, 0.543], [6.817, 5.639, 3.527], [3.598, 8.968, 6.847], [8.714, 1.027, 4.97], [7.49, 3.099, 1.751], [6.492, 9.539, 7.532], [4.336, 1.608, 7.156], [8.382, 5.38, 0.639], [9.876, 6.371, 7.949]], "O": [[0.863, 8.301, 5.606], [6.553, 8.581, 8.96], [6.361, 4.682, 4.936], [4.402, 2.491, 8.668], [0.018, 1.354, 4.145], [2.825, 1.846, 6.225], [2.05, 5.829, 5.781], [3.701, 3.284, 3.341], [9.457, 0.173, 9.173], [4.906, 4.805, 10.066], [5.85, 8.889, 1.12], [9.407, 7.911, 8.475], [7.141, 3.997, 7.465], [1.819, 1.096, 9.59], [9.625, 0.729, 6.555], [3.295, 9.358, 5.133], [9.151, 2.61, 8.393], [2.024, 5.425, 2.263], [9.802, 6.049, 6.285], [1.368, 6.21, 8.362], [4.442, 0.851, 3.598], [8.811, 2.112, 2.167], [3.487, 4.768, 7.732], [0.218, 6.466, 3.792], [6.848, 6.558, 0.382], [6.885, 8.476, 6.255], [7.647, 3.748, 10.291], [3.554, 8.959, 2.446], [7.317, 0.764, 7.753], [7.822, 4.795, 2.264], [3.482, 9.346, 10.066], [8.046, 9.854, 4.372], [6.019, 2.516, 2.28], [8.534, 8.585, 0.515], [7.83, 2.471, 5.316], [10.065, 5.683, 1.205], [4.825, 10.176, 7.269], [0.091, 3.897, 3.364], [3.655, 7.324, 7.336], [5.282, 2.709, 6.123], [7.521, 7.163, 3.961], [8.955, 5.262, 9.024], [4.093, 7.051, 0.61], [0.955, 8.833, 10.083], [2.193, 9.614, 7.748], [5.613, 8.815, 4.031], [2.513, 3.863, 10.03], [3.809, 1.731, 1.171], [5.403, 5.718, 2.429], [1.131, 2.122, 1.79]], "Si": [[0.487, 5.316, 2.709], [6.732, 3.458, 5.925], [0.589, 6.766, 5.329], [8.155, 3.829, 8.704], [4.498, 2.123, 2.558], [9.652, 8.947, 9.641], [2.626, 6.115, 7.305], [6.984, 8.262, 0.133], [2.094, 9.856, 9.368], [8.87, 1.061, 7.959], [7.106, 8.561, 4.66], [4.242, 8.683, 1.019], [3.888, 3.909, 9.118], [10.253, 2.344, 2.818], [5.303, 5.928, 0.878], [4.251, 9.577, 3.818]], "Y": [[3.449, 3.746, 5.27], [1.311, 0.177, 5.688], [1.94, 6.025, 0.321]]}}, "run_times": ["a learned potential's quench at 7 K/ps in LAMMPS, 4 melts to a run, 4 runs (401 atoms): 4,497 to 4,529 s each on 4 vCPUs (AMD EPYC).", "a learned potential's quench of 6 small cells in LAMMPS (78 atoms): 224 s on 4 vCPUs (AMD EPYC).", "r²SCAN relaxation, 6 runs (78 atoms): 16 to 79 s each on 16 vCPUs (AMD EPYC, Intel Xeon).", "r²SCAN single point, 6 runs (78 atoms): 6 to 12 s each on 16 vCPUs (AMD EPYC).", "HSE06 single point, 6 runs (78 atoms): 13 to 21 s each on 16 vCPUs (AMD EPYC, Intel Xeon)."]}